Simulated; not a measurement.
{"formula": "Sr3Au4", "space_group": "Immm", "property": "Bader charges", "method": {"name": "r²SCAN, with Bader's analysis of the density", "program": "our DFT code", "known_error": "In our tests on over 100 crystals, our DFT code's and VASP's mean charges of an element differed by 0.01 e in the median, and by about 0.3 e at most, in perchlorates, where our DFT code's match a calculation with all the electrons."}, "notes": ["Sites are numbered by element in the order of the structure's list, and are given only where an element's atoms differ by 0.05 e or more.", "A Bader charge is not an oxidation state: in a salt it's usually smaller, and in an alloy it also counts how the atoms share the space.", "Our own script averages the atoms' charges, and gives any maximum of the density on a bond between two like atoms of a non-metal or metalloid to those atoms.", "Electrons between the atoms, as in an electride, count as an atom's unless the density has a maximum there.", "The values leave out spin–orbit coupling."], "values": {"mean_charges_e": {"Sr": 1.41, "Au": -1.06}, "charges_of_unlike_sites_e": {"Sr1": 1.48, "Sr2": 1.37, "Au1": -0.91, "Au2": -1.2}, "mean_basin_volumes_Å3": {"Sr": 20.3, "Au": 33.9}}, "structure": {"cell": {"a": 4.189, "b": 4.578, "c": 20.483}, "sites": [["Sr", "2a", 0, 0, 0], ["Sr", "4j", 0.5, 0, 0.3153], ["Au", "4i", 0, 0, 0.4331], ["Au", "4j", 0.5, 0, 0.1515]], "relaxed_in": "r²SCAN", "starting_structure": "a guess, made by putting other elements into another crystal's structure, and relaxing or resizing it with learned potentials"}, "ground_state": {"method": "r²SCAN", "program": "our DFT code", "energy_above_hull_meV_per_atom": 0, "magnetic_order": "none"}, "run_times": {"this_property": ["Our DFT code, r²SCAN single point with Bader charges (7 atoms, 432 k-points): 27 s on 4 vCPUs (AMD EPYC)."]}}